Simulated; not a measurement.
{"formula": "Ca11AlP9", "space_group": "Iba2", "property": "Bader charges", "method": {"name": "r²SCAN, with Bader's analysis of the density", "program": "our DFT code", "known_error": "In our tests on over 100 crystals, our DFT code's and VASP's mean charges of an element differed by 0.01 e in the median, and by about 0.3 e at most, in perchlorates, where our DFT code's match a calculation with all the electrons."}, "notes": ["Sites are numbered by element in the order of the structure's list, and are given only where an element's atoms differ by 0.05 e or more.", "A Bader charge is not an oxidation state: in a salt it's usually smaller, and in an alloy it also counts how the atoms share the space.", "Our own script averages the atoms' charges, and gives any maximum of the density on a bond between two like atoms of a non-metal or metalloid to those atoms.", "The remaining notes are on the crystal's structure and ground state.", "The gap in r²SCAN is typically 20 to 30% too narrow, by our tests."], "values": {"mean_charges_e": {"Ca": 1.41, "Al": 2.01, "P": -1.94}, "charges_of_unlike_sites_e": {"P1": -2.06, "P2": -1.44, "P3": -2.12, "P4": -2.11, "P5": -2.04}, "mean_basin_volumes_Å3": {"Ca": 14.2, "Al": 7.2, "P": 35.2}}, "structure": {"cell": {"a": 10.83, "b": 11.634, "c": 15.239}, "sites": [["Ca", "4a", 0, 0, 0], ["Ca", "8c", 0.0794, 0.277, 0.0242], ["Ca", "8c", 0.0947, 0.2752, 0.3395], ["Ca", "8c", 0.1559, 0.1815, 0.6798], ["Ca", "8c", 0.182, 0.4479, 0.5543], ["Ca", "8c", 0.1851, 0.4472, 0.8118], ["Al", "4a", 0, 0, 0.2805], ["P", "4b", 0, 0.5, 0.4314], ["P", "8c", 0.0298, 0.4072, 0.1844], ["P", "8c", 0.1283, 0.1133, 0.1818], ["P", "8c", 0.1353, 0.1307, 0.8633], ["P", "8c", 0.1716, 0.1791, 0.5011]], "relaxed_in": "r²SCAN", "starting_structure": "a guess, made by putting other elements into another crystal's structure, and relaxing or resizing it with learned potentials"}, "ground_state": {"method": "r²SCAN", "program": "our DFT code", "energy_above_hull_meV_per_atom": 0, "magnetic_order": "none"}, "run_times": {"this_property": ["Our DFT code, r²SCAN single point with Bader charges (42 atoms, 48 k-points): 39 s on 16 vCPUs (Intel Xeon)."]}}